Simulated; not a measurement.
{"series": "The wires of Au (fcc) along [110]", "what_changes": "the diameter, and with it the cross-section's shape and any surplus element", "about": "These values are gathered from the members' own records, and the series may have further members that aren't given here. A pair of members is compared in the methods that have both. The methods disagree on it if two put it in opposite orders, each by more than any stated margin, and it's otherwise too close to tell if one is within that margin. Signs are counted likewise. A percentage is null where the mean size is within the margin. Agreement between methods doesn't show that they're right.", "quantities": [{"quantity": "the ballistic conductance per area along [110], in 1/(fΩ m²)", "methods_and_checks": [{"for": ["0.48 nm, of Au3", "0.55 nm, of Au4", "0.73 nm, of Au7", "1.04 nm, of Au14", "1.33 nm, of Au23", "1.52 nm, of Au30"], "about": "Plane-wave DFT in VASP, for perfect, free-standing cuts through the crystal, relaxed in r²SCAN in their shortest repeat, and scaled to each other method's lattice. PBEsol+SOC has spin–orbit coupling. Sizes are nominal. The ballistic conductance counts the open channels at 300 K, and isn't a resistivity. It hasn't been checked against measurements."}, {"for": ["2.05 nm, of Au55", "2.30 nm, of Au69"], "about": "Plane-wave DFT in VASP, for perfect, free-standing cuts through the crystal, relaxed in r²SCAN in their shortest repeat, and scaled to each other method's lattice. Sizes are nominal. The ballistic conductance counts the open channels at 300 K, and isn't a resistivity. It hasn't been checked against measurements."}], "members": [{"member": "0.48 nm, of Au3", "r²SCAN": 1.29, "PBEsol": 1.32, "RPBE": 1.24, "PBEsol+SOC": 1.32}, {"member": "0.55 nm, of Au4", "r²SCAN": 0.965, "PBEsol": 0.986, "RPBE": 0.933, "PBEsol+SOC": 0.986}, {"member": "0.73 nm, of Au7", "r²SCAN": 0.925, "PBEsol": 0.975, "RPBE": 0.892, "PBEsol+SOC": 0.983}, {"member": "1.04 nm, of Au14", "r²SCAN": 1.02, "PBEsol": 1.09, "RPBE": 0.971, "PBEsol+SOC": 1.1}, {"member": "1.33 nm, of Au23", "r²SCAN": 0.944, "PBEsol": 0.945, "RPBE": 0.913, "PBEsol+SOC": 0.91}, {"member": "1.52 nm, of Au30", "r²SCAN": 0.907, "PBEsol": 0.889, "RPBE": 0.893, "PBEsol+SOC": 0.885}, {"member": "2.05 nm, of Au55", "r²SCAN": 0.842, "PBEsol": 0.885, "RPBE": 0.833}, {"member": "2.30 nm, of Au69", "r²SCAN": 0.913, "PBEsol": 0.923, "RPBE": 0.877}], "agreement": {"margin": 0.03, "all methods": {"on_each_member's_sign": {"agree": 8, "disagree": 0}, "on_each_pair's_order": {"agree": 19, "disagree": 0, "too_close_to_tell": 9}}, "PBEsol against r²SCAN": {"on_each_member's_sign": {"agree": 8, "disagree": 0}, "on_each_pair's_order": {"agree": 20, "disagree": 0, "too_close_to_tell": 8}, "mean_difference": 0.0259, "mean_absolute_difference_as_percent_of_the_mean_size": 3.1, "mean_absolute_difference_in_changes_between_members_as_percent_of_their_mean_size": 25.0}, "RPBE against r²SCAN": {"on_each_member's_sign": {"agree": 8, "disagree": 0}, "on_each_pair's_order": {"agree": 22, "disagree": 0, "too_close_to_tell": 6}, "mean_difference": -0.0318, "mean_absolute_difference_as_percent_of_the_mean_size": 3.3, "mean_absolute_difference_in_changes_between_members_as_percent_of_their_mean_size": 12.3}, "PBEsol+SOC against r²SCAN": {"on_each_member's_sign": {"agree": 6, "disagree": 0}, "on_each_pair's_order": {"agree": 10, "disagree": 0, "too_close_to_tell": 5}, "mean_difference": 0.0222, "mean_absolute_difference_as_percent_of_the_mean_size": 4.0, "mean_absolute_difference_in_changes_between_members_as_percent_of_their_mean_size": 36.9}}}, {"quantity": "the excess energy over the bulk and any surplus element, for the nominal surface, in J/m²", "methods_and_checks": [{"for": ["0.48 nm, of Au3", "0.55 nm, of Au4", "0.73 nm, of Au7", "1.04 nm, of Au14", "1.33 nm, of Au23", "1.52 nm, of Au30"], "about": "Plane-wave DFT in VASP, for perfect, free-standing cuts through the crystal, relaxed in r²SCAN in their shortest repeat, and scaled to each other method's lattice. PBEsol+SOC has spin–orbit coupling. Sizes are nominal. The ballistic conductance counts the open channels at 300 K, and isn't a resistivity. It hasn't been checked against measurements."}, {"for": ["2.05 nm, of Au55", "2.30 nm, of Au69"], "about": "Plane-wave DFT in VASP, for perfect, free-standing cuts through the crystal, relaxed in r²SCAN in their shortest repeat, and scaled to each other method's lattice. Sizes are nominal. The ballistic conductance counts the open channels at 300 K, and isn't a resistivity. It hasn't been checked against measurements."}], "members": [{"member": "0.48 nm, of Au3", "r²SCAN": 1.28, "PBEsol": 1.41, "RPBE": 0.81}, {"member": "0.55 nm, of Au4", "r²SCAN": 1.13, "PBEsol": 1.26, "RPBE": 0.69}, {"member": "0.73 nm, of Au7", "r²SCAN": 1.17, "PBEsol": 1.31, "RPBE": 0.74}, {"member": "1.04 nm, of Au14", "r²SCAN": 1.06, "PBEsol": 1.2, "RPBE": 0.65}, {"member": "1.33 nm, of Au23", "r²SCAN": 0.99, "PBEsol": 1.13, "RPBE": 0.6}, {"member": "1.52 nm, of Au30", "r²SCAN": 1.01, "PBEsol": 1.14, "RPBE": 0.61}, {"member": "2.05 nm, of Au55", "r²SCAN": 0.98, "PBEsol": 1.11, "RPBE": 0.59}, {"member": "2.30 nm, of Au69", "r²SCAN": 0.98, "PBEsol": 1.11, "RPBE": 0.59}], "agreement": {"margin": 0.03, "all methods": {"on_each_member's_sign": {"agree": 8, "disagree": 0}, "on_each_pair's_order": {"agree": 22, "disagree": 0, "too_close_to_tell": 6}}, "PBEsol against r²SCAN": {"on_each_member's_sign": {"agree": 8, "disagree": 0}, "on_each_pair's_order": {"agree": 22, "disagree": 0, "too_close_to_tell": 6}, "mean_difference": 0.134, "mean_absolute_difference_as_percent_of_the_mean_size": 12.4, "mean_absolute_difference_in_changes_between_members_as_percent_of_their_mean_size": 4.3}, "RPBE against r²SCAN": {"on_each_member's_sign": {"agree": 8, "disagree": 0}, "on_each_pair's_order": {"agree": 22, "disagree": 0, "too_close_to_tell": 6}, "mean_difference": -0.415, "mean_absolute_difference_as_percent_of_the_mean_size": 38.6, "mean_absolute_difference_in_changes_between_members_as_percent_of_their_mean_size": 26.7}}}]}